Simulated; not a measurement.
{"series": "Adsorption of the hydrides of Ge, As, Se and Br on bare wurtzite ZnO(10-10)", "what_changes": "the element", "about": "These values are gathered from the members' own records, and the series may have further members that aren't given here. A pair of members is compared in the methods that have both. The methods disagree on it if two put it in opposite orders, each by more than any stated margin, and it's otherwise too close to tell if one is within that margin. Signs are counted likewise. A percentage is null where the mean size is within the margin. Agreement between methods doesn't show that they're right.", "quantities": [{"quantity": "adsorption energy, in eV", "methods_and_checks": ["Plane-wave PAW DFT, with one adsorbate in a periodic slab's cell. A learned potential proposed the poses, r²SCAN+rVV10 relaxed the best, and the other functionals took its lowest structure, which they relaxed again on metals and left as it was elsewhere, so another form may be lower in them. Each value is for the lowest structure found in which the adsorbate stays whole, counted from the clean slab and the free adsorbate, and is negative for binding. A member that reacted in every start, or in effect in its lowest structure, is missing. Reactions weren't searched for and no barrier was calculated, so a member with no remark on a lower product may be only metastable too. Members can also differ in their cell, as each one's coverage shows, and unlike surfaces in their slab's thickness and in how fully they're ended."], "members": [{"member": "GeH4", "note": "0.7 per nm²; H partly bonded to the surface's Zn at 2.04 Å; the search also met a lower product of a reaction, at -0.98 eV in r²SCAN+rVV10; its class is unchecked against measurements", "r²SCAN+rVV10": -0.54, "rev-vdW-DF2": -0.43, "RPBE-D3": -0.53, "HSE06-D3": -0.54, "ωB97M-V": -0.47}, {"member": "AsH3", "note": "0.7 per nm²; As bonded to the surface's Zn at 2.50 Å; its class is unchecked against measurements", "r²SCAN+rVV10": -0.88, "rev-vdW-DF2": -0.75, "RPBE-D3": -0.83, "HSE06-D3": -0.94, "ωB97M-V": -0.84}, {"member": "HBr", "note": "0.7 per nm²; Br bonded to the surface's Zn at 2.64 Å; the search also met a lower product of a reaction, at -2.44 eV in r²SCAN+rVV10; its class is unchecked against measurements", "r²SCAN+rVV10": -0.64, "rev-vdW-DF2": -0.54, "RPBE-D3": -0.51, "HSE06-D3": -0.63, "ωB97M-V": -0.59}], "agreement": {"margin": 0.05, "all methods": {"on_each_member's_sign": {"agree": 3, "disagree": 0}, "on_each_pair's_order": {"agree": 2, "disagree": 0, "too_close_to_tell": 1}}, "rev-vdW-DF2 against r²SCAN+rVV10": {"on_each_member's_sign": {"agree": 3, "disagree": 0}, "on_each_pair's_order": {"agree": 3, "disagree": 0}, "mean_difference": 0.113, "mean_absolute_difference_as_percent_of_the_mean_size": 16.5, "mean_absolute_difference_in_changes_between_members_as_percent_of_their_mean_size": 8.8}, "RPBE-D3 against r²SCAN+rVV10": {"on_each_member's_sign": {"agree": 3, "disagree": 0}, "on_each_pair's_order": {"agree": 2, "disagree": 0, "too_close_to_tell": 1}, "mean_difference": 0.0633, "mean_absolute_difference_as_percent_of_the_mean_size": 9.2, "mean_absolute_difference_in_changes_between_members_as_percent_of_their_mean_size": 35.3}, "HSE06-D3 against r²SCAN+rVV10": {"on_each_member's_sign": {"agree": 3, "disagree": 0}, "on_each_pair's_order": {"agree": 3, "disagree": 0}, "mean_difference": -0.0167, "mean_absolute_difference_as_percent_of_the_mean_size": 3.4, "mean_absolute_difference_in_changes_between_members_as_percent_of_their_mean_size": 20.6}, "ωB97M-V against r²SCAN+rVV10": {"on_each_member's_sign": {"agree": 3, "disagree": 0}, "on_each_pair's_order": {"agree": 3, "disagree": 0}, "mean_difference": 0.0533, "mean_absolute_difference_as_percent_of_the_mean_size": 7.8, "mean_absolute_difference_in_changes_between_members_as_percent_of_their_mean_size": 8.8}}}]}